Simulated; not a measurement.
{"formula": "Ba3AgBiO6", "space_group": "R-3c", "property": "orbital make-up of the electronic states", "method": {"name": "r²SCAN, with Löwdin's projections of the states", "program": "our DFT code", "known_error": "In our tests on 61 crystals, our DFT code and VASP agreed within 0.05 eV on a centre and 1 point on a share nine times in ten, but another choice of orbitals often changes a share by 10 to 60% of itself, and typically moves a centre by 0.1 eV, or by 0.3 for an early metal's d and 0.7 for a metal's p."}, "notes": ["Our DFT code projects the states on free atoms' orbitals, made orthogonal by Löwdin's method, and our own script averages over energy, so counts and shares are approximate.", "A shell's centre is the mean energy of the middle 80% of its filled states, over all its element's atoms, and its marks are the means around their 10% and 90% points. Its count includes its share of the bonds, so a formally empty shell has one too.", "What a shell has below the lowest energy that is counted, as in the 2s bands of N, O and F, is left out, so its count can be short.", "Energies are from the valence-band top, and states are counted down to −12 eV, or −17 for Ba 5p and Bi 6s. A shell may have gaps between its marks, so its centre is a mean and needn't be a level. Weight in a distant band can pull a mark far out, and the centre too.", "The shares of the highest filled and the lowest empty state are means over any states that are degenerate with them. Those within 0.3 eV can differ, since a flatter band nearby can outweigh that state.", "The rest of the states lies in shells that aren't named, such as most elements' outer s, or in no orbital, as between the atoms. At the lowest empty state it is so large that the named shells are a poor description. Most metals' empty p shells aren't projected on, so their neighbours' counts and shares take in part of that weight.", "The empty d shell of Ba is projected on for the shares, and not for the counts.", "The d shell of Ba is wide enough to take in part of the neighbours' states, so its weight in the filled states can be too high.", "These states are calculated without spin–orbit coupling, which would split Ba 5p and Bi 6p.", "The remaining notes are on the crystal's structure and ground state.", "r²SCAN puts Cu's and Ag's filled d levels too high, so such a compound's gap is typically 0.8 to 1.5 eV too narrow, and can close."], "structure": {"cell": {"a": 10.37, "c": 12.42}, "sites": [["Ag", "6a", 0, 0, 0.25], ["Ba", "18e", 0.348, 0, 0.25], ["Bi", "6b", 0, 0, 0], ["O", "36f", 0.02, 0.1765, 0.4009]], "relaxed_in": "r²SCAN", "starting_structure": "a guess, made by putting other elements into another crystal's structure, and relaxing or resizing it with learned potentials"}, "values": {"filled_shells": {"Ag 4d": {"electrons_per_atom": 9.9, "centre_eV": -2.0, "lower_mark_eV": -3.0, "upper_mark_eV": -0.3}, "Ba 5p": {"electrons_per_atom": 5.9, "centre_eV": -11.09, "lower_mark_eV": -11.4, "upper_mark_eV": -10.2}, "Bi 6s": {"electrons_per_atom": 1.0, "centre_eV": -8.54, "lower_mark_eV": -9.7, "upper_mark_eV": -8.5}, "Bi 6p": {"electrons_per_atom": 1.2, "centre_eV": -3.89, "lower_mark_eV": -5.0, "upper_mark_eV": -3.3}, "O 2p": {"electrons_per_atom": 5.2, "centre_eV": -1.9, "lower_mark_eV": -4.3, "upper_mark_eV": -0.6}}, "shares_within_0.3_eV_of_the_valence_band_top_percent": {"O 2p": 59, "Ag 4d": 36, "Ba 5d": 3, "the rest": 3}, "shares_within_0.3_eV_of_the_conduction_band_bottom_percent": {"O 2p": 38, "Bi 6s": 17, "Ba 5d": 8, "Ag 4d": 1, "the rest": 35}, "shares_of_the_highest_filled_state_percent": {"O 2p": 65, "Ag 4d": 31, "Ba 5d": 2, "the rest": 2}, "shares_of_the_lowest_empty_state_percent": {"O 2p": 33, "Bi 6s": 15, "Ba 5d": 8, "Ag 4d": 1, "the rest": 43}}, "ground_state": {"method": "r²SCAN", "program": "our DFT code", "energy_above_hull_meV_per_atom": 0, "magnetic_order": "none"}, "notes_on_the_results": {"notes": ["The highest energy at which Ba 5p holds most of the states is −10.71 eV, and the next band begins 2.10 eV above that."]}, "run_times": {"this_property": ["Our DFT code, r²SCAN single point with density of states, 2 runs (22 atoms, 4×4×4 k-mesh, 8×8×8 k-mesh for the density of states): 24 to 35 s each on 16 vCPUs (AMD EPYC).", "Of these, the runs added for the analysis of the shells (methods run: r²SCAN) used 9.3 vCPU-minutes.", "Of these, the runs added for the analysis of the band edges (methods run: r²SCAN) used 6.4 vCPU-minutes.", "A calculation may also rest on runs that weren't added for it."]}}